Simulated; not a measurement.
{"formula": "Ac(HF)(BF4)2F", "space_group": "P2_1/m", "property": "effective masses", "method": {"name": "r²SCAN without spin–orbit coupling or phonons, as the bare bands' conductivity masses, averaged over each edge's carriers at 300 K", "program": "The DFT code and BoltzTraP2 26.3.1"}, "notes": ["A carrier's mass is the harmonic mean over directions.", "The distance to the next band is the least at one k-point, among the states within 0.1 eV of the edge.", "Spin–orbit coupling on its heavy atoms can change the masses markedly.", "Values are capped at 50 mₑ. A heavier mass is only rough, and the interpolation's noise can make it far too light.", "Coordinates of k are in the reciprocal axes of the conventional cell.", "The remaining notes are on the crystal's structure and ground state.", "The gap of a halide in r²SCAN is typically 25 to 35% too narrow, by our tests."], "caution": "Some of these results are doubtful; see the notes after them.", "values": {"electron_mass_mₑ": 0.62, "electron_masses_by_direction_mₑ": {"at 28° from c": 0.57, "at 28° from the normal to the bc plane": 0.64, "along b": 0.65}, "electron_density_of_states_mass_mₑ": 0.61, "effective_density_of_conduction_states_at_300_K_per_cm3": 1.2e+19, "conduction_bottom_at": "Γ", "distance_to_the_next_conduction_band_eV": 0.97, "hole_mass_mₑ": 7.2, "hole_masses_by_direction_mₑ": {"along b": 2.5, "at 26° from the normal to the ab plane": "over 50", "at 26° from a": "over 50"}, "hole_density_of_states_mass_mₑ": 11, "effective_density_of_valence_states_at_300_K_per_cm3": 8.7e+20, "valence_top_at": "zone-boundary point k = (0.5, 0, 0)", "distance_to_the_next_valence_band_eV": 0.06}, "structure": {"cell": {"a": 7.436, "b": 6.179, "c": 8.927, "beta": 112.6}, "sites": [["Ac", "2e", 0.2385, 0.25, 0.1603], ["B", "2e", 0.4226, 0.25, 0.8088], ["B", "2e", 0.7403, 0.25, 0.5488], ["H", "2e", 0.9474, 0.25, 0.3734], ["F", "2a", 0, 0, 0], ["F", "2e", 0.2868, 0.25, 0.8847], ["F", "2e", 0.3326, 0.25, 0.6444], ["F", "2e", 0.5872, 0.25, 0.3964], ["F", "2e", 0.9183, 0.25, 0.5302], ["F", "2e", 0.9589, 0.25, 0.2697], ["F", "4f", 0.2723, 0.5653, 0.3647], ["F", "4f", 0.4569, 0.5652, 0.1356]], "relaxed_in": "r²SCAN", "starting_structure": "a guess, made by putting other elements into another crystal's structure, and relaxing or resizing it with learned potentials"}, "ground_state": {"method": "r²SCAN", "program": "dft", "energy_above_hull_meV_per_atom": 0, "magnetic_order": "none"}, "notes_on_the_results": {"notes": ["Holes, whose edge lies at the zone-boundary point k = (0.5, 0, 0): 2.47 mₑ along b, 82 at 26° from the normal to the ab plane and 4000 at 26° from a, with a harmonic mean of 7.20. Their density-of-states mass, with all bands and valleys, is 10.6 mₑ. At the edge's own wavevector, the next band lies 0.17 eV lower. Among the states within 0.1 eV of the edge, that vertical distance falls to about 0.06 eV."], "on_the_method": {"known_error": "We have no test on bands as narrow as its holes', whose masses depend strongly on the functional, and whose real carriers often hop as small polarons, while in our tests the electrons' masses of 12 semiconductors were 8% off HSE06's."}}, "run_times": {"this_property": ["r²SCAN single point with band energies, 5 runs (28 atoms, 24 k-points): from 24 s (bands at 46 k-points) to 87 s (bands at 320 k-points) on 16 vCPUs, summing to 4.9 min.", "BoltzTraP2, band interpolation and Boltzmann transport (28 atoms, 10 bands, 368 irreducible k-points): 5 s on 4 vCPUs (Intel Xeon).", "Together these used 79 vCPU-minutes."]}}